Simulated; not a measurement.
{"material": "P6₃mc GaN(10-10) on P6₃mc AlN(10-10)", "family": "junctions of semiconductors and insulators", "design": {"substrate": "AlN", "film": "GaN", "fit": 1}, "method": "One abrupt interface between two stoichiometric slabs in vacuum, at 0 K, with the film strained to the substrate. Indices are on the axes of each space group's standard setting. Each crystal was relaxed beforehand in r²SCAN+rVV10 in VASP. The learned potential PET-MAD ranked its faces and endings, and with D3 chose the arrangement, and but for magnetic metals and some other magnets set the film's thinning and inner displacements and each slab's far face, which DFT holds as they are. r²SCAN+rVV10 in our DFT code (PAW, 480 eV, dipole correction) relaxed up to 6 Å on each side of the interface, and the same atoms of each slab alone, for up to three pairs of endings. The values are those of the pair with the highest work of separation less the cost of its two cuts, which is the potential's less what the bare slabs gain in DFT. Band edges are those of the unstrained bulk crystals in HSE06, plus any spin–orbit shift from r²SCAN in VASP, lined up by the atoms' potentials in each slab's middle, and followed to the interface along any field there.", "check_against_measurements": {"summary": "The valence offsets were compared with published measurements on 103 pairs, whatever face was measured, and the conduction offsets on 40, many of them derived from measured gaps. They were 0.91 and 0.93 eV off (root mean square). Half of the valence offsets were within 0.38 eV, but 19 missed by over 1 eV, and the worst by 3.9 eV. Sorted afterwards, those with a face that is said to be made neutral by a partly filled plane, or with a warning of a field, did no better than predicting no change, and those with a gap of over 6 eV were about 1.2 eV off. The work and the dipole are unchecked. About a fifth of the library was added after this comparison: most of its magnets, ordered alloys and semimetals, every crystal of over 24 atoms, and those with Pr, Nd or a noble gas.", "properties": {"valence offset": {"bar": "missed, with a mean error in a change of 0.92 eV, against a bar of 0.35 and 1.76 for predicting no change", "least_change_taken_as_resolved": "0.95 eV"}, "conduction offset": {"bar": "missed, with a mean error in a change of 0.70 eV, against a bar of 0.35 and 1.42 for predicting no change", "least_change_taken_as_resolved": "0.95 eV"}}}, "warnings": ["Nothing tests how far the two crystals would react in time, or whether this interface could be grown. Other faces, endings or oxygen contents can give very different values."], "substrate": {"formula": "AlN", "space_group": "P6_3mc", "lattice_lengths_A": [3.102, 3.102, 4.972], "face": "(10-10)", "cells_in_the_ending": 1, "outer_planes_before_relaxing": "AlN, AlN at 0.9 Å, AlN at 2.7 Å", "on_the_relaxed_bare_face": "each element's outermost atom lies at a depth of 0.0 Å for N and 0.2 Å for Al", "hse06_gap_eV": 5.64, "r2scan_rvv10_gap_without_spin_orbit_coupling_eV": 4.88, "spin_orbit_coupling_included": false, "bare_ionisation_energy_eV": 6.85, "bare_electron_affinity_eV": 1.21}, "film": {"formula": "GaN", "space_group": "P6_3mc", "lattice_lengths_A": [3.182, 3.182, 5.183], "face": "(10-10)", "cells_in_the_ending": 1, "outer_planes_before_relaxing": "GaN, GaN at 0.9 Å, GaN at 2.8 Å", "on_the_relaxed_bare_face": "each element's outermost atom lies at a depth of 0.0 Å for N and 0.3 Å for Ga", "note": "The lattice lengths are the unstrained crystal's, and the bare levels the strained film's.", "hse06_gap_eV": 3.2, "r2scan_rvv10_gap_without_spin_orbit_coupling_eV": 2.32, "spin_orbit_coupling_included": true, "bare_ionisation_energy_eV": 6.54, "bare_electron_affinity_eV": 3.34}, "fit": "1 cell of GaN(10-10) on 1 of AlN(10-10), with [1-210] along [1-210], in 15.4 Å² and 56 atoms; the film is strained by −2.5% and −4.1% in the plane and +2.3% along its normal", "values": {"valence_offset_eV": 0.79, "conduction_offset_eV": -1.66, "work_of_separation_J_per_m2": 4.93, "shortest_distance_across_A": 1.87, "interface_dipole_eV": 0.47, "alignment": "straddling (type I), with the lower conduction edge in GaN and the higher valence edge in GaN"}, "standard_errors": {}, "definitions": {"valence_offset_eV": "The film's valence edge less the substrate's.", "conduction_offset_eV": "The film's conduction edge less the substrate's.", "work_of_separation_J_per_m2": "The energy to part the interface into two relaxed slabs, with the film still strained.", "shortest_distance_across_A": "The shortest distance between an atom of the substrate and one of the film.", "interface_dipole_eV": "How far joining raises the film's levels against the substrate's, from where a common vacuum level puts them."}, "search": ["the learned potential PET-MAD, with D3's dispersion, relaxed 32 placings, and has a work of separation of 4.95 J/m² for this one", "AlN ends, before relaxing and in one cell of its face, in AlN, AlN at 0.9 Å, AlN at 2.7 Å", "GaN ends, before relaxing and in one cell of its face, in GaN, GaN at 0.9 Å, GaN at 2.8 Å"], "other_endings": [], "bonding": "shortest distance across 1.87 Å (N–Al, the film's atom first); contacts within 1.17 times their covalent radii and 0.7 Å of both atoms' shortest: N–Al 6.5 per nm² at 1.87 Å, Ga–N 6.5 per nm² at 1.94 Å", "structure": {"cell_A": [[3.102, 0.0, 0.0], [0.0, 4.972, 0.0], [0.0, 0.0, 50.4]], "symbols": "Al N Al N Al N Al N Al N Al N Al N Al N Al N Al N Al N Al N Al N Al N Ga N Ga N Ga N Ga N Ga N Ga N Ga N Ga N Ga N Ga N Ga N Ga N Ga N Ga N", "substrate_atoms": 28, "positions_from_the_learned_potential_A": [[3.1, 4.84, 7.07], [3.1, 3.09, 6.88], [1.55, 2.5, 7.64], [1.55, 0.6, 7.7], [1.55, 4.95, 9.55], [1.55, 3.06, 9.51], [3.1, 2.49, 10.4], [3.1, 0.59, 10.4], [3.1, 4.96, 12.2], [3.1, 3.07, 12.2], [1.55, 2.48, 13.09], [1.55, 0.58, 13.09], [1.55, 4.96, 14.88], [1.55, 3.07, 14.88], [0.0, 2.48, 15.78], [0.0, 0.58, 15.78], [3.1, 4.96, 17.57], [3.1, 3.07, 17.57], [1.55, 2.48, 18.46], [1.55, 0.58, 18.46], [1.55, 4.96, 20.25], [1.55, 3.07, 20.25], [0.0, 2.48, 21.14], [0.0, 0.58, 21.14], [0.0, 4.96, 22.92], [0.0, 3.07, 22.94], [1.55, 2.47, 23.82], [1.55, 0.59, 23.8], [0.01, 2.31, 43.22], [0.01, 0.53, 43.52], [1.56, 4.97, 42.6], [1.56, 3.07, 42.5], [1.56, 2.46, 40.62], [1.56, 0.55, 40.69], [0.01, 4.97, 39.72], [0.01, 3.05, 39.69], [0.01, 2.47, 37.85], [0.01, 0.56, 37.86], [1.56, 4.96, 36.89], [1.56, 3.04, 36.88], [1.56, 2.47, 35.03], [1.56, 0.56, 35.04], [0.01, 4.96, 34.07], [0.0, 3.04, 34.06], [0.01, 2.47, 32.21], [0.01, 0.56, 32.23], [1.56, 4.96, 31.25], [1.56, 3.04, 31.24], [1.56, 2.47, 29.4], [1.56, 0.56, 29.42], [0.0, 4.95, 28.44], [0.0, 3.04, 28.43], [0.0, 2.47, 26.59], [0.0, 0.55, 26.61], [1.55, 4.96, 25.64], [1.55, 3.03, 25.61]], "relaxed_positions_A": [[3.1, 4.84, 7.07], [3.1, 3.09, 6.88], [1.55, 2.5, 7.64], [1.55, 0.6, 7.7], [1.55, 4.95, 9.55], [1.55, 3.06, 9.51], [3.1, 2.49, 10.4], [3.1, 0.59, 10.4], [3.1, 4.96, 12.2], [3.1, 3.07, 12.2], [1.55, 2.48, 13.09], [1.55, 0.58, 13.09], [1.55, 4.96, 14.88], [1.55, 3.07, 14.88], [0.0, 2.48, 15.78], [0.0, 0.58, 15.78], [3.1, 4.96, 17.57], [3.1, 3.07, 17.57], [1.55, 2.48, 18.46], [1.55, 0.58, 18.46], [1.55, 4.96, 20.25], [1.55, 3.07, 20.25], [0.0, 2.48, 21.15], [0.0, 0.58, 21.14], [0.0, 4.96, 22.94], [0.0, 3.07, 22.94], [1.55, 2.47, 23.83], [1.55, 0.59, 23.81], [0.01, 2.3, 43.24], [0.01, 0.52, 43.54], [1.56, 4.96, 42.62], [1.56, 3.06, 42.52], [1.55, 2.45, 40.64], [1.56, 0.55, 40.71], [0.01, 4.96, 39.73], [0.0, 3.05, 39.71], [0.0, 2.47, 37.87], [0.0, 0.55, 37.88], [1.56, 4.95, 36.9], [1.55, 3.04, 36.89], [1.55, 2.47, 35.05], [1.56, 0.55, 35.06], [0.0, 4.95, 34.09], [0.0, 3.04, 34.08], [0.0, 2.47, 32.23], [0.0, 0.55, 32.24], [1.56, 4.95, 31.27], [1.55, 3.04, 31.26], [1.55, 2.46, 29.42], [1.55, 0.55, 29.43], [0.0, 4.95, 28.46], [0.0, 3.04, 28.44], [0.0, 2.47, 26.61], [0.0, 0.55, 26.62], [1.55, 4.95, 25.66], [1.55, 3.03, 25.62]], "largest_force_eV_per_A": 0.059}, "run_times": ["structure search with the learned potential PET-MAD and D3 (56 atoms): 108 s on 16 vCPUs (AMD EPYC).", "r²SCAN+rVV10 potentials and edges of a bulk crystal in our DFT code, 2 runs (4 atoms): 4 to 6 s each on 16 vCPUs (AMD EPYC, Intel Xeon).", "HSE06 band edges of a bulk crystal in our DFT code, 2 runs (4 atoms): 8 to 9 s each on 16 vCPUs (Intel Xeon).", "r²SCAN+rVV10 relaxation of a slab in our DFT code, 3 runs (28 to 56 atoms): 18 to 62 s each on 16 vCPUs (AMD EPYC).", "r²SCAN+rVV10 single point of a slab in our DFT code, 3 runs (28 to 56 atoms): 8 to 28 s each on 16 vCPUs (AMD EPYC, Intel Xeon)."]}